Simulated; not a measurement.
{"material": "Pmc2₁ AlInN₂(110) [wurtzite (10-10)] on P4₂/mnm MgF₂(101)", "family": "junctions of semiconductors and insulators", "design": {"substrate": "MgF2", "film": "AlInN2", "fit": 1}, "method": "One abrupt interface between two stoichiometric slabs in vacuum, at 0 K, with the film strained to the substrate. Indices are on the axes of each space group's standard setting. Each crystal was relaxed beforehand in r²SCAN+rVV10 in VASP. The learned potential PET-MAD ranked its faces and endings, and with D3 chose the arrangement, and but for magnetic metals and some other magnets set the film's thinning and inner displacements and each slab's far face, which DFT holds as they are. r²SCAN+rVV10 in our DFT code (PAW, 480 eV, dipole correction) relaxed up to 6 Å on each side of the interface, and the same atoms of each slab alone, for up to three pairs of endings. The values are those of the pair with the highest work of separation less the cost of its two cuts, which is the potential's less what the bare slabs gain in DFT. Band edges are those of the unstrained bulk crystals in HSE06, plus any spin–orbit shift from r²SCAN in VASP, lined up by the atoms' potentials in each slab's middle, and followed to the interface along any field there.", "check_against_measurements": {"summary": "The valence offsets were compared with published measurements on 103 pairs, whatever face was measured, and the conduction offsets on 40, many of them derived from measured gaps. They were 0.91 and 0.93 eV off (root mean square). Half of the valence offsets were within 0.38 eV, but 19 missed by over 1 eV, and the worst by 3.9 eV. Sorted afterwards, those with a face that is said to be made neutral by a partly filled plane, or with a warning of a field, did no better than predicting no change, and those with a gap of over 6 eV were about 1.2 eV off. The work and the dipole are unchecked. About a fifth of the library was added after this comparison: most of its magnets, ordered alloys and semimetals, every crystal of over 24 atoms, and those with Pr, Nd or a noble gas.", "properties": {"valence offset": {"bar": "missed, with a mean error in a change of 0.92 eV, against a bar of 0.35 and 1.76 for predicting no change", "least_change_taken_as_resolved": "0.95 eV"}, "conduction offset": {"bar": "missed, with a mean error in a change of 0.70 eV, against a bar of 0.35 and 1.42 for predicting no change", "least_change_taken_as_resolved": "0.95 eV"}}}, "warnings": ["AlInN₂ is a small ordered cell, which stands for a crystal whose mixed atoms are usually disordered. Its gap and band edges may differ from a random one's by a few tenths of an eV.", "Nothing tests how far the two crystals would react in time, or whether this interface could be grown. Other faces, endings or oxygen contents can give very different values."], "substrate": {"formula": "MgF2", "space_group": "P4_2/mnm", "lattice_lengths_A": [4.586, 4.586, 3.027], "face": "(101)", "cells_in_the_ending": 1, "outer_planes_before_relaxing": "F₂, Mg₂ at 0.8 Å, F₂ at 1.5 Å, F₂ at 2.5 Å", "on_the_relaxed_bare_face": "each element's outermost atom lies at a depth of 0.0 Å for F and 0.8 Å for Mg", "hse06_gap_eV": 9.63, "r2scan_rvv10_gap_without_spin_orbit_coupling_eV": 8.14, "spin_orbit_coupling_included": false, "bare_ionisation_energy_eV": 10.64, "bare_electron_affinity_eV": 1.01}, "film": {"formula": "AlInN2", "space_group": "Pmc2_1", "lattice_lengths_A": [3.288, 5.762, 5.368], "face": "(110)", "cells_in_the_ending": 1, "outer_planes_before_relaxing": "AlInN₂, AlInN₂ at 1.0 Å, AlInN₂ at 2.9 Å", "on_the_relaxed_bare_face": "each element's outermost atom lies at a depth of 0.0 Å for N, 0.1 Å for In and 0.3 Å for Al", "note": "The lattice lengths are the unstrained crystal's, and the bare levels the strained film's.", "hse06_gap_eV": 2.51, "r2scan_rvv10_gap_without_spin_orbit_coupling_eV": 1.75, "spin_orbit_coupling_included": true, "bare_ionisation_energy_eV": 6.1, "bare_electron_affinity_eV": 3.58}, "fit": "2 cells of AlInN₂(110) on 3 of MgF₂(101), with [001] along [10-1], in 75.6 Å² and 256 atoms; the film is strained by +3.7% and +2.4% in the plane and −2.1% along its normal", "values": {"valence_offset_eV": 4.35, "conduction_offset_eV": -2.76, "work_of_separation_J_per_m2": 0.77, "shortest_distance_across_A": 1.83, "interface_dipole_eV": -0.19, "alignment": "straddling (type I), with the lower conduction edge in AlInN₂ and the higher valence edge in AlInN₂"}, "standard_errors": {}, "definitions": {"valence_offset_eV": "The film's valence edge less the substrate's.", "conduction_offset_eV": "The film's conduction edge less the substrate's.", "work_of_separation_J_per_m2": "The energy to part the interface into two relaxed slabs, with the film still strained.", "shortest_distance_across_A": "The shortest distance between an atom of the substrate and one of the film.", "interface_dipole_eV": "How far joining raises the film's levels against the substrate's, from where a common vacuum level puts them."}, "search": ["the learned potential PET-MAD, with D3's dispersion, relaxed 32 placings, and has a work of separation of 0.77 J/m² for this one", "MgF₂ ends, before relaxing and in one cell of its face, in F₂, Mg₂ at 0.8 Å, F₂ at 1.5 Å, F₂ at 2.5 Å", "AlInN₂ ends, before relaxing and in one cell of its face, in AlInN₂, AlInN₂ at 1.0 Å, AlInN₂ at 2.9 Å", "AlInN₂'s indices are on its ordered cell's axes, and its (110) is the (10-10) face of its parent wurtzite"], "other_endings": [], "bonding": "shortest distance across 1.83 Å (Al–F, the film's atom first); contacts within 1.17 times their covalent radii and 0.7 Å of both atoms' shortest: Al–F 1.3 per nm² at 1.83 Å, In–F 2.6 per nm² at 2.23–2.29 Å, N–Mg 4.0 per nm² at 2.23–2.39 Å", "structure": {"cell_A": [[0.0, 5.495, 0.0], [-13.759, 0.0, 0.0], [0.0, 0.0, 51.84]], "symbols": "F F Mg Mg F F F F Mg Mg F F F F Mg Mg F F F F Mg Mg F F F F Mg Mg F F F F Mg Mg F F F F Mg Mg F F F F Mg Mg F F F F Mg Mg F F F F Mg Mg F F F F Mg Mg F F F F Mg Mg F F F F Mg Mg F F F F Mg Mg F F F F Mg Mg F F F F Mg Mg F F F F Mg Mg F F F F Mg Mg F F F F Mg Mg F F F F Mg Mg F F F F Mg Mg F F F F Mg Mg F F F F Mg Mg F F F F Mg Mg F F N In Al N N Al In N N In Al N N Al In N N In Al N N Al In N N In Al N N Al In N N In Al N N Al In N N In Al N N Al In N N In Al N N Al In N N In Al N N Al In N N In Al N N Al In N N In Al N N Al In N N In Al N N Al In N N In Al N N Al In N N In Al N N Al In N N In Al N N Al In N", "substrate_atoms": 144, "positions_from_the_learned_potential_A": [[-7.79, 5.0, 6.69], [-8.26, 2.26, 6.69], [-9.04, 0.72, 7.48], [-7.01, 3.47, 7.48], [-5.99, 1.84, 8.15], [-5.48, 4.58, 8.15], [-7.78, 3.35, 9.27], [-8.27, 0.6, 9.27], [-9.19, 4.5, 9.98], [-6.86, 1.75, 9.98], [-5.98, 0.16, 10.75], [-5.48, 2.9, 10.75], [-7.78, 1.68, 11.76], [-8.27, 4.43, 11.76], [-9.17, 2.84, 12.52], [-6.88, 0.09, 12.52], [-5.97, 4.0, 13.29], [-5.49, 1.25, 13.29], [-7.78, 0.01, 14.28], [-8.27, 2.76, 14.28], [-9.17, 1.17, 15.05], [-6.88, 3.92, 15.05], [-5.97, 2.33, 15.81], [-5.49, 5.08, 15.81], [-7.78, 3.84, 16.81], [-8.27, 1.1, 16.81], [-9.17, 5.0, 17.57], [-6.88, 2.25, 17.57], [-5.97, 0.66, 18.34], [-5.49, 3.41, 18.34], [-7.78, 2.18, 19.34], [-8.27, 4.92, 19.34], [-9.17, 3.33, 20.1], [-6.88, 0.59, 20.1], [-6.0, 4.46, 20.86], [-5.47, 1.73, 20.85], [-7.75, 0.53, 21.92], [-8.31, 3.3, 21.9], [-9.16, 1.72, 22.68], [-6.87, 4.37, 22.64], [-6.02, 2.73, 23.37], [-5.45, 0.04, 23.27], [-7.62, 4.27, 24.57], [-8.16, 1.54, 24.54], [-9.18, 5.36, 24.94], [-6.57, 2.68, 25.37], [-6.07, 0.64, 25.93], [-4.98, 3.72, 25.52], [-3.21, 5.0, 6.69], [-3.68, 2.26, 6.69], [-4.46, 0.72, 7.48], [-2.42, 3.47, 7.48], [-1.4, 1.84, 8.15], [-0.9, 4.58, 8.15], [-3.2, 3.35, 9.27], [-3.68, 0.6, 9.27], [-4.61, 4.5, 9.98], [-2.27, 1.75, 9.98], [-1.4, 0.16, 10.75], [-0.9, 2.9, 10.75], [-3.2, 1.68, 11.76], [-3.68, 4.43, 11.76], [-4.59, 2.84, 12.52], [-2.29, 0.09, 12.52], [-1.39, 4.0, 13.29], [-0.9, 1.25, 13.29], [-3.2, 0.01, 14.28], [-3.68, 2.76, 14.28], [-4.59, 1.17, 15.05], [-2.29, 3.92, 15.05], [-1.39, 2.33, 15.81], [-0.9, 5.08, 15.81], [-3.2, 3.84, 16.81], [-3.68, 1.1, 16.81], [-4.59, 5.0, 17.57], [-2.29, 2.25, 17.57], [-1.39, 0.66, 18.34], [-0.9, 3.41, 18.34], [-3.2, 2.18, 19.34], [-3.68, 4.92, 19.34], [-4.59, 3.33, 20.1], [-2.29, 0.59, 20.1], [-1.41, 4.46, 20.81], [-0.9, 1.75, 20.88], [-3.18, 0.51, 21.89], [-3.7, 3.28, 21.89], [-4.57, 1.68, 22.6], [-2.24, 4.36, 22.58], [-1.42, 2.79, 23.46], [-0.84, 0.06, 23.2], [-2.93, 4.53, 24.41], [-3.78, 1.62, 24.49], [-4.55, 5.39, 24.92], [-2.4, 2.85, 25.39], [-1.5, 1.09, 25.81], [-0.86, 3.99, 25.94], [-12.38, 5.0, 6.69], [-12.85, 2.26, 6.69], [-13.63, 0.72, 7.48], [-11.6, 3.47, 7.48], [-10.57, 1.84, 8.15], [-10.07, 4.58, 8.15], [-12.37, 3.35, 9.27], [-12.86, 0.6, 9.27], [-0.02, 4.5, 9.98], [-11.45, 1.75, 9.98], [-10.57, 0.16, 10.75], [-10.07, 2.9, 10.75], [-12.37, 1.68, 11.76], [-12.85, 4.43, 11.76], [0.0, 2.84, 12.52], [-11.47, 0.09, 12.52], [-10.56, 4.0, 13.29], [-10.08, 1.25, 13.29], [-12.37, 0.01, 14.28], [-12.85, 2.76, 14.28], [0.0, 1.17, 15.05], [-11.47, 3.92, 15.05], [-10.56, 2.33, 15.81], [-10.08, 5.08, 15.81], [-12.37, 3.84, 16.81], [-12.85, 1.1, 16.81], [0.0, 5.0, 17.57], [-11.47, 2.25, 17.57], [-10.56, 0.66, 18.34], [-10.08, 3.41, 18.34], [-12.37, 2.18, 19.34], [-12.85, 4.92, 19.34], [0.0, 3.33, 20.1], [-11.47, 0.59, 20.1], [-10.59, 4.46, 20.86], [-10.06, 1.74, 20.88], [-12.33, 0.55, 21.9], [-12.89, 3.31, 21.89], [-13.73, 1.72, 22.65], [-11.47, 4.38, 22.66], [-10.6, 2.8, 23.47], [-10.02, 0.05, 23.27], [-12.39, 4.35, 24.47], [-12.9, 1.57, 24.52], [-0.16, 5.44, 24.96], [-11.57, 2.76, 25.49], [-10.41, 1.13, 25.84], [-10.12, 4.02, 25.83], [-11.03, 0.11, 45.06], [-11.1, 3.56, 45.09], [-0.87, 3.57, 44.9], [-1.03, 5.32, 45.15], [-9.28, 2.6, 44.5], [-9.38, 0.67, 44.39], [-12.99, 0.66, 44.47], [-13.0, 2.87, 44.31], [-9.31, 0.2, 42.47], [-9.42, 3.48, 42.42], [-12.93, 3.49, 42.43], [-13.08, 5.39, 42.39], [-0.7, 2.65, 41.68], [-0.81, 0.73, 41.57], [-11.25, 0.7, 41.6], [-11.32, 2.93, 41.54], [-0.75, 0.22, 39.73], [-0.83, 3.49, 39.7], [-11.24, 3.48, 39.68], [-11.37, 5.39, 39.59], [-12.77, 2.67, 38.87], [-12.88, 0.75, 38.78], [-9.53, 0.72, 38.77], [-9.61, 2.94, 38.74], [-12.82, 0.22, 36.93], [-12.9, 3.49, 36.9], [-9.55, 3.48, 36.89], [-9.68, 5.39, 36.79], [-11.08, 2.67, 36.08], [-11.19, 0.75, 35.99], [-0.97, 0.72, 35.97], [-1.04, 2.94, 35.94], [-11.13, 0.22, 34.13], [-11.21, 3.49, 34.1], [-0.98, 3.48, 34.09], [-1.11, 5.39, 34.0], [-9.39, 2.67, 33.28], [-9.5, 0.75, 33.19], [-13.03, 0.72, 33.18], [-13.11, 2.94, 33.15], [-9.4, 0.17, 31.35], [-9.49, 3.42, 31.24], [-13.1, 3.47, 31.32], [-13.19, 5.39, 31.23], [-0.8, 2.65, 30.4], [-0.94, 0.74, 30.45], [-11.32, 0.73, 30.54], [-11.51, 2.92, 30.5], [-0.81, 0.15, 28.61], [-0.84, 3.44, 28.29], [-11.35, 3.44, 28.65], [-11.48, 5.35, 28.51], [-12.68, 2.59, 27.59], [-12.94, 0.87, 28.08], [-9.66, 0.81, 27.9], [-9.68, 2.83, 28.28], [-4.15, 0.11, 45.06], [-4.22, 3.56, 45.09], [-7.75, 3.57, 44.9], [-7.91, 5.32, 45.15], [-2.4, 2.6, 44.5], [-2.5, 0.67, 44.39], [-6.11, 0.66, 44.47], [-6.12, 2.87, 44.31], [-2.43, 0.2, 42.47], [-2.54, 3.48, 42.42], [-6.06, 3.49, 42.43], [-6.2, 5.39, 42.39], [-7.58, 2.65, 41.68], [-7.69, 0.73, 41.57], [-4.37, 0.7, 41.6], [-4.44, 2.93, 41.54], [-7.63, 0.22, 39.73], [-7.71, 3.49, 39.7], [-4.36, 3.48, 39.68], [-4.49, 5.39, 39.59], [-5.89, 2.67, 38.87], [-6.0, 0.75, 38.78], [-2.66, 0.72, 38.77], [-2.73, 2.94, 38.74], [-5.94, 0.22, 36.93], [-6.02, 3.49, 36.9], [-2.67, 3.48, 36.89], [-2.8, 5.39, 36.79], [-4.2, 2.67, 36.08], [-4.31, 0.75, 35.99], [-7.84, 0.72, 35.97], [-7.92, 2.94, 35.94], [-4.25, 0.22, 34.13], [-4.33, 3.49, 34.1], [-7.86, 3.48, 34.09], [-7.99, 5.39, 34.0], [-2.51, 2.67, 33.28], [-2.62, 0.75, 33.19], [-6.15, 0.72, 33.18], [-6.23, 2.94, 33.15], [-2.56, 0.19, 31.33], [-2.63, 3.45, 31.24], [-6.12, 3.47, 31.31], [-6.25, 5.38, 31.19], [-7.6, 2.62, 30.55], [-7.77, 0.74, 30.43], [-4.45, 0.73, 30.37], [-4.54, 2.95, 30.29], [-7.7, 0.16, 28.55], [-7.74, 3.46, 28.55], [-4.5, 3.45, 28.35], [-4.55, 5.39, 28.29], [-6.06, 2.65, 27.61], [-6.12, 0.82, 27.75], [-2.66, 0.81, 27.76], [-2.86, 2.9, 27.56]], "relaxed_positions_A": [[-7.79, 5.0, 6.69], [-8.26, 2.26, 6.69], [-9.04, 0.72, 7.48], [-7.01, 3.47, 7.48], [-5.99, 1.84, 8.15], [-5.48, 4.58, 8.15], [-7.78, 3.35, 9.27], [-8.27, 0.6, 9.27], [-9.19, 4.5, 9.98], [-6.86, 1.75, 9.98], [-5.98, 0.16, 10.75], [-5.48, 2.9, 10.75], [-7.78, 1.68, 11.76], [-8.27, 4.43, 11.76], [-9.17, 2.84, 12.52], [-6.88, 0.09, 12.52], [-5.97, 4.0, 13.29], [-5.49, 1.25, 13.29], [-7.78, 0.01, 14.28], [-8.27, 2.76, 14.28], [-9.17, 1.17, 15.05], [-6.88, 3.92, 15.05], [-5.97, 2.33, 15.81], [-5.49, 5.08, 15.81], [-7.78, 3.84, 16.81], [-8.27, 1.1, 16.81], [-9.17, 5.0, 17.57], [-6.88, 2.25, 17.57], [-5.97, 0.66, 18.34], [-5.49, 3.41, 18.34], [-7.78, 2.18, 19.34], [-8.27, 4.92, 19.34], [-9.17, 3.33, 20.1], [-6.88, 0.59, 20.1], [-6.0, 4.46, 20.86], [-5.46, 1.73, 20.84], [-7.75, 0.53, 21.92], [-8.31, 3.3, 21.9], [-9.15, 1.72, 22.69], [-6.87, 4.36, 22.65], [-6.03, 2.71, 23.36], [-5.44, 0.03, 23.28], [-7.63, 4.26, 24.56], [-8.16, 1.54, 24.53], [-9.18, 5.36, 24.95], [-6.58, 2.66, 25.35], [-6.09, 0.63, 25.93], [-4.98, 3.7, 25.5], [-3.21, 5.0, 6.69], [-3.68, 2.26, 6.69], [-4.46, 0.72, 7.48], [-2.42, 3.47, 7.48], [-1.4, 1.84, 8.15], [-0.9, 4.58, 8.15], [-3.2, 3.35, 9.27], [-3.68, 0.6, 9.27], [-4.61, 4.5, 9.98], [-2.27, 1.75, 9.98], [-1.4, 0.16, 10.75], [-0.9, 2.9, 10.75], [-3.2, 1.68, 11.76], [-3.68, 4.43, 11.76], [-4.59, 2.84, 12.52], [-2.29, 0.09, 12.52], [-1.39, 4.0, 13.29], [-0.9, 1.25, 13.29], [-3.2, 0.01, 14.28], [-3.68, 2.76, 14.28], [-4.59, 1.17, 15.05], [-2.29, 3.92, 15.05], [-1.39, 2.33, 15.81], [-0.9, 5.08, 15.81], [-3.2, 3.84, 16.81], [-3.68, 1.1, 16.81], [-4.59, 5.0, 17.57], [-2.29, 2.25, 17.57], [-1.39, 0.66, 18.34], [-0.9, 3.41, 18.34], [-3.2, 2.18, 19.34], [-3.68, 4.92, 19.34], [-4.59, 3.33, 20.1], [-2.29, 0.59, 20.1], [-1.42, 4.46, 20.81], [-0.9, 1.75, 20.88], [-3.17, 0.51, 21.88], [-3.7, 3.27, 21.89], [-4.57, 1.67, 22.61], [-2.24, 4.36, 22.59], [-1.42, 2.79, 23.47], [-0.83, 0.06, 23.2], [-2.94, 4.53, 24.41], [-3.78, 1.62, 24.49], [-4.56, 5.39, 24.95], [-2.41, 2.85, 25.4], [-1.52, 1.07, 25.81], [-0.86, 3.98, 25.93], [-12.38, 5.0, 6.69], [-12.85, 2.26, 6.69], [-13.63, 0.72, 7.48], [-11.6, 3.47, 7.48], [-10.57, 1.84, 8.15], [-10.07, 4.58, 8.15], [-12.37, 3.35, 9.27], [-12.86, 0.6, 9.27], [-0.02, 4.5, 9.98], [-11.45, 1.75, 9.98], [-10.57, 0.16, 10.75], [-10.07, 2.9, 10.75], [-12.37, 1.68, 11.76], [-12.85, 4.43, 11.76], [0.0, 2.84, 12.52], [-11.47, 0.09, 12.52], [-10.56, 4.0, 13.29], [-10.08, 1.25, 13.29], [-12.37, 0.01, 14.28], [-12.85, 2.76, 14.28], [0.0, 1.17, 15.05], [-11.47, 3.92, 15.05], [-10.56, 2.33, 15.81], [-10.08, 5.08, 15.81], [-12.37, 3.84, 16.81], [-12.85, 1.1, 16.81], [0.0, 5.0, 17.57], [-11.47, 2.25, 17.57], [-10.56, 0.66, 18.34], [-10.08, 3.41, 18.34], [-12.37, 2.18, 19.34], [-12.85, 4.92, 19.34], [0.0, 3.33, 20.1], [-11.47, 0.59, 20.1], [-10.6, 4.46, 20.86], [-10.05, 1.74, 20.88], [-12.33, 0.55, 21.9], [-12.89, 3.31, 21.89], [-13.72, 1.72, 22.66], [-11.47, 4.38, 22.67], [-10.6, 2.79, 23.47], [-10.01, 0.05, 23.27], [-12.4, 4.34, 24.47], [-12.9, 1.56, 24.53], [-0.17, 5.43, 24.96], [-11.57, 2.76, 25.5], [-10.4, 1.14, 25.85], [-10.13, 4.03, 25.84], [-11.05, 0.11, 45.08], [-11.12, 3.55, 45.11], [-0.89, 3.57, 44.91], [-1.05, 5.32, 45.17], [-9.29, 2.59, 44.52], [-9.4, 0.66, 44.41], [-13.0, 0.66, 44.49], [-13.02, 2.87, 44.33], [-9.32, 0.19, 42.49], [-9.43, 3.48, 42.44], [-12.95, 3.48, 42.45], [-13.09, 5.38, 42.41], [-0.72, 2.64, 41.69], [-0.82, 0.72, 41.59], [-11.26, 0.69, 41.62], [-11.33, 2.92, 41.56], [-0.76, 0.21, 39.74], [-0.84, 3.49, 39.71], [-11.25, 3.47, 39.7], [-11.38, 5.39, 39.61], [-12.78, 2.66, 38.89], [-12.9, 0.75, 38.8], [-9.55, 0.71, 38.79], [-9.62, 2.93, 38.76], [-12.83, 0.21, 36.95], [-12.91, 3.49, 36.92], [-9.56, 3.47, 36.9], [-9.69, 5.39, 36.81], [-11.09, 2.66, 36.1], [-11.21, 0.75, 36.01], [-0.98, 0.71, 35.99], [-1.05, 2.93, 35.96], [-11.14, 0.21, 34.15], [-11.22, 3.49, 34.12], [-0.99, 3.47, 34.11], [-1.12, 5.39, 34.02], [-9.4, 2.66, 33.3], [-9.52, 0.75, 33.21], [-13.05, 0.71, 33.2], [-13.12, 2.93, 33.17], [-9.4, 0.17, 31.36], [-9.49, 3.42, 31.26], [-13.11, 3.47, 31.34], [-13.2, 5.39, 31.24], [-0.81, 2.65, 30.41], [-0.95, 0.74, 30.47], [-11.33, 0.73, 30.56], [-11.51, 2.92, 30.53], [-0.82, 0.15, 28.63], [-0.84, 3.45, 28.29], [-11.35, 3.44, 28.67], [-11.49, 5.34, 28.53], [-12.68, 2.59, 27.61], [-12.94, 0.87, 28.11], [-9.67, 0.81, 27.92], [-9.69, 2.83, 28.3], [-4.17, 0.11, 45.08], [-4.24, 3.55, 45.11], [-7.76, 3.57, 44.91], [-7.93, 5.32, 45.17], [-2.41, 2.59, 44.52], [-2.52, 0.66, 44.41], [-6.12, 0.66, 44.49], [-6.14, 2.87, 44.33], [-2.44, 0.19, 42.49], [-2.56, 3.48, 42.44], [-6.07, 3.48, 42.45], [-6.21, 5.38, 42.41], [-7.6, 2.64, 41.69], [-7.7, 0.72, 41.59], [-4.38, 0.69, 41.62], [-4.45, 2.92, 41.56], [-7.64, 0.21, 39.74], [-7.72, 3.49, 39.71], [-4.37, 3.47, 39.7], [-4.5, 5.39, 39.61], [-5.9, 2.66, 38.89], [-6.02, 0.75, 38.8], [-2.67, 0.71, 38.79], [-2.74, 2.93, 38.76], [-5.95, 0.21, 36.95], [-6.03, 3.49, 36.92], [-2.68, 3.47, 36.9], [-2.81, 5.39, 36.81], [-4.21, 2.66, 36.1], [-4.33, 0.75, 36.01], [-7.86, 0.71, 35.99], [-7.93, 2.93, 35.96], [-4.26, 0.21, 34.15], [-4.34, 3.49, 34.12], [-7.87, 3.47, 34.11], [-8.0, 5.39, 34.02], [-2.52, 2.66, 33.3], [-2.64, 0.75, 33.21], [-6.17, 0.71, 33.2], [-6.24, 2.93, 33.17], [-2.58, 0.19, 31.34], [-2.63, 3.45, 31.26], [-6.13, 3.46, 31.32], [-6.25, 5.37, 31.2], [-7.61, 2.61, 30.57], [-7.78, 0.74, 30.44], [-4.46, 0.73, 30.38], [-4.54, 2.95, 30.31], [-7.7, 0.16, 28.56], [-7.74, 3.46, 28.55], [-4.5, 3.45, 28.36], [-4.55, 5.4, 28.28], [-6.05, 2.64, 27.62], [-6.13, 0.83, 27.75], [-2.66, 0.81, 27.78], [-2.85, 2.9, 27.58]], "largest_force_eV_per_A": 0.073}, "run_times": ["structure search with the learned potential PET-MAD and D3 (256 atoms): 418 s on 16 vCPUs (Intel Xeon).", "r²SCAN+rVV10 potentials and edges of a bulk crystal in our DFT code, 2 runs (6 to 8 atoms): 3 to 5 s each on 16 vCPUs (AMD EPYC).", "HSE06 band edges of a bulk crystal in our DFT code, 2 runs (6 to 8 atoms): 5 to 9 s each on 16 vCPUs (AMD EPYC, Intel Xeon).", "r²SCAN+rVV10 relaxation of a slab in our DFT code, 3 runs (112 to 256 atoms): 88 to 946 s each on 16 vCPUs (AMD EPYC, Intel Xeon).", "r²SCAN+rVV10 single point of a slab in our DFT code, 3 runs (112 to 256 atoms): 84 to 312 s each on 16 vCPUs (Intel Xeon)."]}